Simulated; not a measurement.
{"title": "Ar dissolved in Ti, between its sites and at its vacancies", "series": ["Ar in elemental metals, at vacancies", "Ar in elemental metals, between the sites", "Light impurities in Ti, at vacancies", "Light impurities in Ti, between the sites"], "method": "Plane-wave PAW DFT in VASP 6.6.1, in a neutral periodic cell of the ideal crystal, of fixed size, with no spin–orbit coupling. The supercells have no spin, though PBEsol tested the guest's main structures for a moment. The learned potentials PET-OMat-S 1.0 and PET-MAD-S 1.6 proposed structures and shaped the optimiser's steps, and give none of the values. r²SCAN relaxed them with quicker settings: a coarse 2×2×2 k-mesh, a smearing of 0.2 eV, a cutoff of 400 eV, and softer PAW datasets, some with fewer semicore shells. Those also gave the guest's force constants, by central differences with the host held still. Its final energies are single points at 500 eV, with the recommended or harder datasets, on a 5×5×4 mesh in the coarse mesh's density (Harris's energy), extrapolated from a smearing of 0.1 eV to none. For those each structure was given any symmetry that it had within 0.1 Å, and stretched to those datasets' lattice, which was relaxed at 800 eV. r²SCAN+rVV10, PBEsol and RPBE gave single points at those structures on the coarse mesh, stretched to each one's own lattice (for r²SCAN+rVV10 only to first order, by the pressure), and take r²SCAN's correction for the mesh and its force constants. Each relaxed its own gases and elements.", "search": "Each potential relaxed the guest from starts all over the crystal and within 2.8 Å of each vacancy, and shook the lowest forms. r²SCAN screened the unlike low ones by single points, and relaxed the likeliest. A lower form can be missed, and the guest meets no other defect or guest. Twenty random cases were searched again, harder and from another seed but with the same potentials. They gave no lower interstitial, and one trap that was 0.04 eV lower. ", "definitions": "A solution energy is that of putting one guest atom in the crystal, in the lowest form found, and is positive where that costs energy. It's static unless it has the zero-point energies, of the guest and the gas alone. At a vacancy the guest may take the empty site or lie beside it, and the removed atom joins the host. A binding energy is that gained when an interstitial guest meets a vacancy that is already there. A solubility is the guests per host atom in equilibrium with 1 bar of each named gas, for an ideal gas and guests that don't meet. Above about −2 it only says how far the guest's activity must fall for the solution to be dilute, and any compound that the guest forms with the host would cap it. Values at a temperature count the guest's own harmonic vibrations and its equivalent places, but not the host's vibrations, expansion, melting or changes of phase, which can be worth a decade or two. A relaxation volume is the defect's swelling of the crystal at a fixed shape: the rise in the cell's pressure times its volume, over the bulk modulus for an even scaling of the perfect crystal. A free crystal's can differ much where the crystal is anisotropic or its atoms shift under pressure, and a small one even in sign. The strain energy is roughly what the even swelling would release, and hasn't been taken off.", "known_errors": "We found no sound measurement for this sort of guest and host, so these values are unchecked. In tests, a still finer mesh moved solution and binding energies by up to 0.07 eV (6%) in eight cases, harder datasets at 600 eV by up to 0.04 eV (1%) in six, and a self-consistent density moved five solution energies by up to 0.03 eV (1%). Seventeen metals' vacancies were within 3% of a second program's. The fine mesh's own correction can be 0.6 eV (20 to 60%), so the other methods, which borrow it, aren't wholly independent. The cell's size wasn't tested. Relaxation volumes come from the coarse mesh, and were up to 12% off for five interstitials, and probably about 20% for copper's vacancy, though one doubtful test gave 50%.", "host": {"name": "Ti", "structure": "hexagonal close-packed", "space_group": "P6_3/mmc (194)", "r²SCAN lattice constants, Å": [2.939, 2.939, 4.644], "r²SCAN bulk modulus, under a uniform stretch with no relaxation, GPa": 117, "supercell": "96 sites, about 12 Å or more from their images"}, "forms": {"as an interstitial": {"solution energy, eV": {"from Ar gas": {"static": {"r²SCAN": 6.12, "r²SCAN+rVV10": 5.96, "PBEsol": 5.72, "RPBE": 6.63}, "with zero-point energies": {"r²SCAN": 6.17, "r²SCAN+rVV10": 6.01, "PBEsol": 5.77, "RPBE": 6.68}}}, "agreement": "r²SCAN, r²SCAN+rVV10, PBEsol and RPBE put the static solution energy from Ar gas from 5.72 to 6.63 eV, a spread of 15% of r²SCAN's value.", "log₁₀ of the solubility in this form": {"under Ar": {"100 °C": {"r²SCAN": -90.0, "r²SCAN+rVV10": -87.8, "PBEsol": -84.6, "RPBE": -96.8}, "400 °C": {"r²SCAN": -53.0, "r²SCAN+rVV10": -51.8, "PBEsol": -50.0, "RPBE": -56.8}, "800 °C": {"r²SCAN": -35.8, "r²SCAN+rVV10": -35.0, "PBEsol": -33.9, "RPBE": -38.2}}}, "r²SCAN's lowest form": {"form": "The guest lies 2.05 Å from the nearest site, which is one of Ti.", "guest's nearest atoms' distances, Å": {"Ti": [2.33, 2.33, 2.33, 2.33, 2.33, 2.33]}, "guest's Bader charge, e": -0.77, "guest's Bader volume, Å³": 15.0, "quanta of the guest's vibrations, meV": [31, 31, 36], "relaxation volume, Å³": 20.4, "strain energy of the fixed cell, eV": 0.09, "atoms around the guest (x y z from it, Å)": "Ti 0.00 1.89 -1.37; Ti -1.64 -0.94 -1.37; Ti 1.64 -0.94 -1.37; Ti -1.64 0.94 1.37; Ti 1.64 0.94 1.37; Ti 0.00 -1.89 1.37; Ti -2.96 1.71 -1.15; Ti 2.96 1.71 -1.15"}}, "at a vacancy": {"lone vacancy's formation energy, eV": {"r²SCAN": 2.33, "r²SCAN+rVV10": 2.42, "PBEsol": 2.19, "RPBE": 2.05}, "solution energy, with the making of the vacancy, eV": {"from Ar gas": {"static": {"r²SCAN": 5.89, "r²SCAN+rVV10": 5.79, "PBEsol": 5.48, "RPBE": 5.9}, "with zero-point energies": {"r²SCAN": 5.91, "r²SCAN+rVV10": 5.81, "PBEsol": 5.5, "RPBE": 5.92}}}, "binding energy, eV": {"static": {"r²SCAN": 2.56, "r²SCAN+rVV10": 2.59, "PBEsol": 2.43, "RPBE": 2.78}, "with zero-point energies": {"r²SCAN": 2.59, "r²SCAN+rVV10": 2.62, "PBEsol": 2.47, "RPBE": 2.81}}, "agreement": "r²SCAN, r²SCAN+rVV10, PBEsol and RPBE put the static binding energy from 2.43 to 2.78 eV, a spread of 14% of r²SCAN's value.", "log₁₀ of the vacancies per host atom that would trap half of the guests": {"100 °C": {"r²SCAN": -36.5, "r²SCAN+rVV10": -36.9, "PBEsol": -34.8, "RPBE": -39.5}, "400 °C": {"r²SCAN": -21.1, "r²SCAN+rVV10": -21.3, "PBEsol": -20.1, "RPBE": -22.7}, "800 °C": {"r²SCAN": -13.9, "r²SCAN+rVV10": -14.0, "PBEsol": -13.3, "RPBE": -14.9}}, "log₁₀ of the solubility in this form, with vacancies in equilibrium": {"under Ar": {"100 °C": {"r²SCAN": -85.0, "r²SCAN+rVV10": -83.6, "PBEsol": -79.4, "RPBE": -85.1}, "400 °C": {"r²SCAN": -49.4, "r²SCAN+rVV10": -48.6, "PBEsol": -46.3, "RPBE": -49.4}, "800 °C": {"r²SCAN": -32.8, "r²SCAN+rVV10": -32.3, "PBEsol": -30.9, "RPBE": -32.8}}}, "in r²SCAN": {"form": "The guest is on a site of Ti, 0.45 Å from its centre.", "guest's nearest atoms' distances, Å": {"Ti": [2.68, 2.68, 2.8, 2.8, 3.08, 3.08, 3.11, 3.11, 3.11, 3.11, 3.38, 3.38]}, "guest's Bader charge, e": -0.38, "guest's Bader volume, Å³": 18.3, "quanta of the guest's vibrations, meV": [9, 12, 13], "relaxation volume, Å³": 9.8, "strain energy of the fixed cell, eV": 0.02, "atoms around the guest (x y z from it, Å)": "Ti -1.60 2.15 0.00; Ti 1.60 2.15 0.00; Ti 0.00 1.36 2.45; Ti 0.00 1.36 -2.45; Ti 3.05 -0.44 0.00; Ti -3.05 -0.44 0.00; Ti 1.53 -1.33 2.36; Ti -1.53 -1.33 2.36; Ti 1.53 -1.33 -2.36; Ti -1.53 -1.33 -2.36; Ti 1.46 -3.05 0.00; Ti -1.46 -3.05 0.00"}}}, "run_times": ["a perfect crystal, relaxed in r²SCAN in VASP, 3 runs (2 atoms): 49 to 251 s each on 32 vCPUs (AMD EPYC, Intel Xeon).", "a perfect crystal, relaxed in PBEsol in VASP, 2 runs (2 atoms): 106 to 151 s each on 32 vCPUs (AMD EPYC).", "a perfect crystal, relaxed in RPBE in VASP, 2 runs (2 atoms): 98 to 138 s each on 32 vCPUs (AMD EPYC, Intel Xeon).", "a perfect crystal, relaxed in r²SCAN+rVV10 in VASP, 2 runs (2 atoms): 206 to 262 s each on 32 vCPUs (AMD EPYC).", "a reference gas, relaxed in r²SCAN in VASP, with its vibrations (1 atoms): 55 s on 16 vCPUs (AMD EPYC).", "a reference gas, relaxed in PBEsol in VASP, with its vibrations (1 atoms): 25 s on 16 vCPUs (Intel Xeon).", "a reference gas, relaxed in RPBE in VASP, with its vibrations (1 atoms): 31 s on 16 vCPUs (AMD EPYC).", "a reference gas, relaxed in r²SCAN+rVV10 in VASP, with its vibrations (1 atoms): 80 s on 16 vCPUs (Intel Xeon).", "single points in r²SCAN and r²SCAN+rVV10 in VASP, with Bader charges by critic2, and r²SCAN's levels on the fine mesh, 6 runs (95 to 97 atoms): 3,574 to 15,327 s each on 32 vCPUs (AMD EPYC, Intel Xeon).", "a PBEsol single point in VASP, on the coarse mesh, 6 runs (95 to 97 atoms): 897 to 1,436 s each on 16 vCPUs (AMD EPYC, Intel Xeon).", "a RPBE single point in VASP, on the coarse mesh, 6 runs (95 to 97 atoms): 940 to 1,453 s each on 16 vCPUs (AMD EPYC, Intel Xeon).", "a search for forms and paths with the learned potential PET-OMat-S 1.0, which only proposes structures (97 atoms): 238 s on 8 vCPUs (AMD EPYC).", "a search for forms and paths with the learned potential PET-MAD-S 1.6, which only proposes structures (97 atoms): 547 s on 8 vCPUs (AMD EPYC).", "the choice of the next runs, with any further paths from the learned potential PET-OMat-S 1.0, 5 runs: 2 s each on 4 vCPUs (AMD EPYC, Intel Xeon).", "a r²SCAN single point in VASP, to screen a proposed structure, 14 runs (95 to 97 atoms): 948 to 1,687 s each on 16 vCPUs (AMD EPYC, Intel Xeon).", "a r²SCAN relaxation in VASP, with the guest's force constants, 3 runs (96 to 97 atoms): 2,723 to 5,696 s each on 32 vCPUs (AMD EPYC, Intel Xeon).", "a r²SCAN search for a saddle in VASP, with the guest's force constants and a descent to its ends, 2 runs (97 atoms): 4,361 to 6,008 s each on 32 vCPUs (AMD EPYC).", "a r²SCAN search for a saddle in VASP, from an elastic band, with the guest's force constants and a descent to its ends (97 atoms): 20,595 s on 32 vCPUs (AMD EPYC).", "PBEsol single points in VASP, with and without spin, 3 runs (96 to 97 atoms): 2,130 to 2,314 s each on 16 vCPUs (AMD EPYC, Intel Xeon).", "a search for single sites' forms with the learned potential PET-MAD-S 1.6, which only proposes structures (95 atoms): 170 s on 4 vCPUs (AMD EPYC).", "a search for single sites' forms with the learned potential PET-OMat-S 1.0, which only proposes structures (95 atoms): 131 s on 4 vCPUs (AMD EPYC).", "a r²SCAN relaxation in VASP (95 atoms): 1,692 s on 32 vCPUs (AMD EPYC).", "a search for the guest's forms at a vacancy with the learned potential PET-OMat-S 1.0, which only proposes structures (96 atoms): 67 s on 8 vCPUs (AMD EPYC).", "a search for the guest's forms at a vacancy with the learned potential PET-MAD-S 1.6, which only proposes structures (96 atoms): 237 s on 8 vCPUs (AMD EPYC)."]}